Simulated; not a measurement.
{"material": "Fm-3m HfO₂(110) on F-43m ZrCoBi(110)", "family": "junctions of semiconductors and insulators", "design": {"substrate": "ZrCoBi", "film": "HfO2 Fm-3m", "fit": 1}, "method": "One abrupt interface between two stoichiometric slabs in vacuum, at 0 K, with the film strained to the substrate. Indices are on the axes of each space group's standard setting. Each crystal was relaxed beforehand in r²SCAN+rVV10 in VASP. The learned potential PET-MAD ranked its faces and endings, and with D3 chose the arrangement, and but for magnetic metals and some other magnets set the film's thinning and inner displacements and each slab's far face, which DFT holds as they are. r²SCAN+rVV10 in our DFT code (PAW, 480 eV, dipole correction) relaxed up to 6 Å on each side of the interface, and the same atoms of each slab alone, for up to three pairs of endings. The values are those of the pair with the highest work of separation less the cost of its two cuts, which is the potential's less what the bare slabs gain in DFT. Band edges are those of the unstrained bulk crystals in HSE06, plus any spin–orbit shift from r²SCAN in VASP, lined up by the atoms' potentials in each slab's middle, and followed to the interface along any field there.", "check_against_measurements": {"summary": "The valence offsets were compared with published measurements on 103 pairs, whatever face was measured, and the conduction offsets on 40, many of them derived from measured gaps. They were 0.91 and 0.93 eV off (root mean square). Half of the valence offsets were within 0.38 eV, but 19 missed by over 1 eV, and the worst by 3.9 eV. Sorted afterwards, those with a face that is said to be made neutral by a partly filled plane, or with a warning of a field, did no better than predicting no change, and those with a gap of over 6 eV were about 1.2 eV off. The work and the dipole are unchecked. About a fifth of the library was added after this comparison: most of its magnets, ordered alloys and semimetals, every crystal of over 24 atoms, and those with Pr, Nd or a noble gas.", "properties": {"valence offset": {"bar": "missed, with a mean error in a change of 0.92 eV, against a bar of 0.35 and 1.76 for predicting no change", "least_change_taken_as_resolved": "0.95 eV"}, "conduction offset": {"bar": "missed, with a mean error in a change of 0.70 eV, against a bar of 0.35 and 1.42 for predicting no change", "least_change_taken_as_resolved": "0.95 eV"}}}, "known_limit": "Our DFT code often warns that a k-mesh, which is shifted off Γ, lacks the crystal's symmetry. For 107 bulk crystals with that warning, the HSE06 gaps were within 0.1 eV of VASP's. Its effect on the slabs is untested.", "warnings": ["Nothing tests how far the two crystals would react in time, or whether this interface could be grown. Other faces, endings or oxygen contents can give very different values."], "caution": "Some of these results are doubtful; see the notes after them.", "substrate": {"formula": "ZrCoBi", "space_group": "F-43m", "lattice_lengths_A": [6.167, 6.167, 6.167], "face": "(110)", "cells_in_the_ending": 1, "outer_planes_before_relaxing": "ZrCoBi, ZrCoBi at 2.2 Å", "on_the_relaxed_bare_face": "each element's outermost atom lies at a depth of 0.0 Å for Bi, 0.4 Å for Zr and 0.5 Å for Co", "hse06_gap_eV": 1.3, "r2scan_rvv10_gap_without_spin_orbit_coupling_eV": 1.14, "spin_orbit_coupling_included": true, "bare_ionisation_energy_eV": 4.49, "bare_electron_affinity_eV": 3.2}, "film": {"formula": "HfO2", "space_group": "Fm-3m", "lattice_lengths_A": [5.038, 5.038, 5.038], "face": "(110)", "cells_in_the_ending": 1, "outer_planes_before_relaxing": "HfO₂, HfO₂ at 1.8 Å", "on_the_relaxed_bare_face": "each element's outermost atom lies at a depth of 0.0 Å for O and 0.3 Å for Hf", "note": "The lattice lengths are the unstrained crystal's, and the bare levels the strained film's.", "hse06_gap_eV": 5.43, "r2scan_rvv10_gap_without_spin_orbit_coupling_eV": 4.29, "spin_orbit_coupling_included": true, "bare_ionisation_energy_eV": 6.6, "bare_electron_affinity_eV": 1.17}, "fit": "3 cells of HfO₂(110) on 2 of ZrCoBi(110), with [1-1-2] along [001], in 53.8 Å² and 165 atoms; the film is strained by +0.0% and +0.0% in the plane and +0.2% along its normal", "values": {"valence_offset_eV": -3.6, "conduction_offset_eV": 0.54, "work_of_separation_J_per_m2": 1.73, "shortest_distance_across_A": 1.96, "interface_dipole_eV": -1.49, "alignment": "straddling (type I), with the lower conduction edge in ZrCoBi and the higher valence edge in ZrCoBi"}, "standard_errors": {}, "definitions": {"valence_offset_eV": "The film's valence edge less the substrate's.", "conduction_offset_eV": "The film's conduction edge less the substrate's.", "work_of_separation_J_per_m2": "The energy to part the interface into two relaxed slabs, with the film still strained.", "shortest_distance_across_A": "The shortest distance between an atom of the substrate and one of the film.", "interface_dipole_eV": "How far joining raises the film's levels against the substrate's, from where a common vacuum level puts them."}, "search": ["the learned potential PET-MAD, with D3's dispersion, relaxed 32 placings, and has a work of separation of 2.02 J/m² for this one", "ZrCoBi ends, before relaxing and in one cell of its face, in ZrCoBi, ZrCoBi at 2.2 Å", "HfO₂ ends, before relaxing and in one cell of its face, in HfO₂, HfO₂ at 1.8 Å"], "other_endings": [], "bonding": "shortest distance across 1.96 Å (O–Co, the film's atom first); contacts within 1.17 times their covalent radii and 0.7 Å of both atoms' shortest: O–Co 3.7 per nm² at 1.96–2.07 Å, O–Zr 5.6 per nm² at 2.13–2.30 Å, Hf–Co 1.9 per nm² at 2.64 Å, Hf–Bi 3.7 per nm² at 2.90–3.22 Å", "structure": {"cell_A": [[0.0, 6.167, 0.0], [-8.722, 0.0, 0.0], [0.0, 0.0, 56.0]], "symbols": "Zr Co Bi Zr Co Bi Zr Co Bi Zr Co Bi Zr Co Bi Zr Co Bi Zr Co Bi Zr Co Bi Zr Co Bi Zr Co Bi Zr Co Bi Zr Co Bi Zr Co Bi Zr Co Bi Zr Co Bi Zr Co Bi Zr Co Bi Zr Co Bi Zr Co Bi Zr Co Bi Zr Co Bi Zr Co Bi Hf O O Hf O O Hf O O Hf O O Hf O O Hf O O Hf O O Hf O O Hf O O Hf O O Hf O O Hf O O Hf O O Hf O O Hf O O Hf O O Hf O O Hf O O Hf O O Hf O O Hf O O Hf O O Hf O O Hf O O Hf O O Hf O O Hf O O Hf O O Hf O O Hf O O Hf O O Hf O O Hf O O", "substrate_atoms": 66, "positions_from_the_learned_potential_A": [[-4.36, 6.14, 7.1], [-2.18, 4.61, 7.17], [-4.36, 3.04, 6.73], [-2.18, 3.11, 9.06], [-4.36, 1.5, 9.1], [-2.18, 0.03, 9.2], [-4.36, 6.15, 11.34], [-2.18, 4.62, 11.33], [-4.36, 3.07, 11.29], [-2.18, 3.08, 13.48], [-4.36, 1.54, 13.48], [-2.18, 0.0, 13.48], [-4.36, 6.17, 15.66], [-2.18, 4.63, 15.66], [-4.36, 3.08, 15.66], [-2.18, 3.08, 17.84], [-4.36, 1.54, 17.84], [-2.18, 0.0, 17.84], [-4.36, 0.0, 20.02], [-2.18, 4.63, 20.02], [-4.36, 3.08, 20.02], [-2.18, 3.08, 22.2], [-4.36, 1.54, 22.2], [-2.18, 0.0, 22.2], [-4.35, 6.16, 24.36], [-2.17, 4.62, 24.39], [-4.37, 3.09, 24.36], [-2.12, 3.12, 26.5], [-4.36, 1.5, 26.44], [-2.24, 0.02, 26.61], [-4.44, 6.13, 29.11], [-2.21, 4.93, 28.97], [-4.28, 3.07, 28.47], [-0.0, 6.14, 7.1], [-6.55, 4.61, 7.17], [-0.0, 3.04, 6.73], [-6.54, 3.11, 9.06], [-0.0, 1.5, 9.1], [-6.54, 0.03, 9.2], [-8.72, 6.15, 11.34], [-6.54, 4.62, 11.33], [-0.0, 3.07, 11.29], [-6.54, 3.08, 13.48], [0.0, 1.54, 13.48], [-6.54, 0.0, 13.48], [0.0, 6.17, 15.66], [-6.54, 4.63, 15.66], [0.0, 3.08, 15.66], [-6.54, 3.08, 17.84], [0.0, 1.54, 17.84], [-6.54, 0.0, 17.84], [0.0, 0.0, 20.02], [-6.54, 4.63, 20.02], [0.0, 3.08, 20.02], [-6.54, 3.08, 22.2], [0.0, 1.54, 22.2], [-6.54, 0.0, 22.2], [-0.01, 6.16, 24.41], [-6.55, 4.62, 24.37], [-8.72, 3.08, 24.34], [-6.61, 3.09, 26.55], [-0.01, 1.55, 26.52], [-6.48, 0.01, 26.55], [-8.68, 6.17, 28.65], [-6.52, 4.65, 28.72], [-0.12, 3.09, 28.79], [-2.01, 0.55, 48.94], [-8.54, 0.57, 49.2], [-7.02, 2.71, 49.27], [-7.8, 1.61, 47.63], [-8.6, 3.57, 47.41], [-7.12, 5.65, 47.35], [-7.57, 5.04, 45.39], [-8.15, 1.11, 45.58], [-6.7, 3.18, 45.44], [-7.58, 1.93, 43.71], [-5.4, 1.93, 43.71], [-1.04, 1.93, 43.71], [-7.58, 5.01, 41.93], [-8.31, 0.9, 41.93], [-6.85, 2.96, 41.93], [-7.58, 1.93, 40.14], [-5.4, 1.93, 40.14], [-6.85, 6.04, 40.14], [-7.58, 5.01, 38.36], [-8.31, 0.9, 38.36], [-6.85, 2.96, 38.36], [-7.58, 1.93, 36.57], [-5.4, 1.93, 36.57], [-6.85, 6.04, 36.57], [-7.65, 5.01, 34.87], [-8.26, 0.86, 34.8], [-6.92, 2.99, 34.69], [-7.56, 1.92, 33.05], [-5.32, 1.89, 33.12], [-6.81, 6.02, 32.79], [-7.45, 4.78, 31.22], [-8.59, 0.28, 30.73], [-6.85, 2.73, 31.34], [-4.92, 2.6, 48.94], [-2.72, 2.62, 49.2], [-1.21, 4.77, 49.27], [-1.98, 3.67, 47.63], [-2.78, 5.63, 47.41], [-1.31, 1.54, 47.35], [-1.75, 0.92, 45.39], [-2.34, 3.17, 45.58], [-0.88, 5.23, 45.44], [-1.77, 3.98, 43.71], [-8.31, 3.98, 43.71], [-3.95, 3.98, 43.71], [-1.77, 0.9, 41.93], [-2.49, 2.96, 41.93], [-1.04, 5.01, 41.93], [-1.77, 3.98, 40.14], [-8.31, 3.98, 40.14], [-1.04, 1.93, 40.14], [-1.77, 0.9, 38.36], [-2.49, 2.96, 38.36], [-1.04, 5.01, 38.36], [-1.77, 3.98, 36.57], [-8.31, 3.98, 36.57], [-1.04, 1.93, 36.57], [-1.73, 0.84, 34.83], [-2.55, 2.94, 34.6], [-1.03, 5.0, 34.81], [-1.89, 3.88, 32.77], [-8.51, 4.03, 32.83], [-0.86, 1.72, 32.89], [-1.85, 0.7, 31.29], [-2.7, 2.54, 31.48], [-2.03, 4.87, 30.9], [-7.83, 4.66, 48.94], [-5.63, 4.68, 49.2], [-4.11, 0.66, 49.27], [-4.89, 5.73, 47.63], [-5.69, 1.51, 47.41], [-4.22, 3.6, 47.35], [-4.66, 2.98, 45.39], [-5.25, 5.22, 45.58], [-3.79, 1.12, 45.44], [-4.67, 6.04, 43.71], [-2.49, 6.04, 43.71], [-6.85, 6.04, 43.71], [-4.67, 2.96, 41.93], [-5.4, 5.01, 41.93], [-3.95, 0.9, 41.93], [-4.67, 6.04, 40.14], [-2.49, 6.04, 40.14], [-3.95, 3.98, 40.14], [-4.67, 2.96, 38.36], [-5.4, 5.01, 38.36], [-3.95, 0.9, 38.36], [-4.67, 6.04, 36.57], [-2.49, 6.04, 36.57], [-3.95, 3.98, 36.57], [-4.66, 2.97, 34.84], [-5.43, 5.02, 34.79], [-3.92, 0.87, 34.83], [-4.66, 6.09, 33.14], [-2.52, 6.01, 33.05], [-4.18, 4.09, 32.82], [-4.75, 2.81, 31.32], [-5.55, 4.76, 30.5], [-4.25, 0.69, 31.07]], "relaxed_positions_A": [[-4.36, 6.14, 7.1], [-2.18, 4.61, 7.17], [-4.36, 3.04, 6.73], [-2.18, 3.11, 9.06], [-4.36, 1.5, 9.1], [-2.18, 0.03, 9.2], [-4.36, 6.15, 11.34], [-2.18, 4.62, 11.33], [-4.36, 3.07, 11.29], [-2.18, 3.08, 13.48], [-4.36, 1.54, 13.48], [-2.18, 0.0, 13.48], [-4.36, 6.17, 15.66], [-2.18, 4.63, 15.66], [-4.36, 3.08, 15.66], [-2.18, 3.08, 17.84], [-4.36, 1.54, 17.84], [-2.18, 0.0, 17.84], [-4.36, 0.0, 20.02], [-2.18, 4.63, 20.02], [-4.36, 3.08, 20.02], [-2.18, 3.08, 22.2], [-4.36, 1.54, 22.2], [-2.18, 0.0, 22.2], [-4.35, 6.17, 24.37], [-2.17, 4.63, 24.41], [-4.37, 3.1, 24.37], [-2.11, 3.13, 26.49], [-4.36, 1.53, 26.45], [-2.25, 0.04, 26.65], [-4.47, 6.12, 29.13], [-2.19, 4.96, 29.03], [-4.26, 3.05, 28.5], [-0.0, 6.14, 7.1], [-6.55, 4.61, 7.17], [-0.0, 3.04, 6.73], [-6.54, 3.11, 9.06], [-0.0, 1.5, 9.1], [-6.54, 0.03, 9.2], [-8.72, 6.15, 11.34], [-6.54, 4.62, 11.33], [-0.0, 3.07, 11.29], [-6.54, 3.08, 13.48], [0.0, 1.54, 13.48], [-6.54, 0.0, 13.48], [0.0, 6.17, 15.66], [-6.54, 4.63, 15.66], [0.0, 3.08, 15.66], [-6.54, 3.08, 17.84], [0.0, 1.54, 17.84], [-6.54, 0.0, 17.84], [0.0, 0.0, 20.02], [-6.54, 4.63, 20.02], [0.0, 3.08, 20.02], [-6.54, 3.08, 22.2], [0.0, 1.54, 22.2], [-6.54, 0.0, 22.2], [-0.01, 6.18, 24.43], [-6.55, 4.64, 24.39], [-8.71, 3.1, 24.34], [-6.6, 3.1, 26.54], [0.0, 1.56, 26.53], [-6.47, 0.02, 26.59], [-8.68, 6.19, 28.69], [-6.52, 4.64, 28.75], [-0.12, 3.08, 28.83], [-2.02, 0.53, 48.95], [-8.55, 0.55, 49.21], [-7.03, 2.69, 49.28], [-7.81, 1.6, 47.64], [-8.6, 3.55, 47.42], [-7.13, 5.63, 47.36], [-7.57, 5.02, 45.4], [-8.16, 1.09, 45.59], [-6.71, 3.16, 45.45], [-7.59, 1.91, 43.72], [-5.41, 1.91, 43.72], [-1.05, 1.91, 43.72], [-7.59, 4.99, 41.94], [-8.31, 0.88, 41.94], [-6.86, 2.94, 41.94], [-7.59, 1.91, 40.15], [-5.41, 1.91, 40.15], [-6.86, 6.02, 40.15], [-7.59, 4.99, 38.37], [-8.31, 0.88, 38.37], [-6.86, 2.94, 38.37], [-7.59, 1.91, 36.58], [-5.41, 1.91, 36.58], [-6.86, 6.02, 36.58], [-7.67, 4.97, 34.79], [-8.27, 0.83, 34.84], [-6.94, 2.95, 34.72], [-7.59, 1.87, 33.05], [-5.35, 1.85, 33.16], [-6.82, 5.96, 32.86], [-7.46, 4.75, 31.21], [-8.6, 0.26, 30.84], [-6.88, 2.69, 31.38], [-4.93, 2.58, 48.95], [-2.73, 2.6, 49.21], [-1.21, 4.75, 49.28], [-1.99, 3.65, 47.64], [-2.79, 5.61, 47.42], [-1.32, 1.52, 47.36], [-1.76, 0.91, 45.4], [-2.35, 3.15, 45.59], [-0.89, 5.21, 45.45], [-1.77, 3.97, 43.72], [-8.31, 3.97, 43.72], [-3.95, 3.96, 43.72], [-1.77, 0.88, 41.94], [-2.5, 2.94, 41.94], [-1.05, 4.99, 41.94], [-1.77, 3.97, 40.15], [-8.31, 3.97, 40.15], [-1.05, 1.91, 40.15], [-1.77, 0.88, 38.37], [-2.5, 2.94, 38.37], [-1.05, 4.99, 38.37], [-1.77, 3.97, 36.58], [-8.31, 3.97, 36.58], [-1.05, 1.91, 36.58], [-1.74, 0.83, 34.79], [-2.55, 2.93, 34.67], [-1.05, 4.98, 34.85], [-1.9, 3.84, 32.76], [-8.5, 4.0, 32.9], [-0.9, 1.72, 32.93], [-1.88, 0.64, 31.25], [-2.76, 2.47, 31.55], [-1.97, 4.79, 30.97], [-7.84, 4.64, 48.95], [-5.64, 4.66, 49.21], [-4.12, 0.64, 49.28], [-4.9, 5.71, 47.64], [-5.7, 1.49, 47.42], [-4.22, 3.58, 47.36], [-4.67, 2.96, 45.4], [-5.25, 5.2, 45.59], [-3.8, 1.1, 45.45], [-4.68, 6.02, 43.72], [-2.5, 6.02, 43.72], [-6.86, 6.02, 43.72], [-4.68, 2.94, 41.94], [-5.41, 4.99, 41.94], [-3.95, 0.88, 41.94], [-4.68, 6.02, 40.15], [-2.5, 6.02, 40.15], [-3.95, 3.96, 40.15], [-4.68, 2.94, 38.37], [-5.41, 4.99, 38.37], [-3.95, 0.88, 38.37], [-4.68, 6.02, 36.58], [-2.5, 6.02, 36.58], [-3.95, 3.96, 36.58], [-4.67, 2.97, 34.8], [-5.44, 4.99, 34.84], [-3.92, 0.84, 34.85], [-4.66, 6.06, 33.12], [-2.53, 5.98, 33.08], [-4.19, 4.04, 32.89], [-4.78, 2.78, 31.33], [-5.55, 4.69, 30.57], [-4.3, 0.63, 31.14]], "largest_force_eV_per_A": 0.037}, "notes_on_the_results": {"warnings": ["Alone, the slab of ZrCoBi has states deep in its gap, as a face that isn't fully reconstructed does. Its bare levels, the dipole and the work may therefore be far from a real surface's, and so may the line-up where the crystals hardly bond."]}, "run_times": ["structure search with the learned potential PET-MAD and D3 (165 atoms): 601 s on 16 vCPUs (AMD EPYC).", "r²SCAN+rVV10 potentials and edges of a bulk crystal in our DFT code, 2 runs (3 atoms): 6 to 7 s each on 16 vCPUs (AMD EPYC, Intel Xeon).", "HSE06 band edges of a bulk crystal in our DFT code, 2 runs (3 atoms): 8 to 12 s each on 16 vCPUs (Intel Xeon).", "r²SCAN+rVV10 relaxation of a slab in our DFT code, 3 runs (66 to 165 atoms): 133 to 1,226 s each on 16 vCPUs (AMD EPYC, Intel Xeon).", "r²SCAN+rVV10 single point of a slab in our DFT code, 3 runs (66 to 165 atoms): 59 to 622 s each on 16 vCPUs (AMD EPYC, Intel Xeon)."]}